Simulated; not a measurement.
{"title": "Ordered monolayers of R–SH (R = octadecyl) on bare tetragonal SrTiO₃(001), SrO-ended", "method": "Plane-wave PAW DFT in VASP 6.6.1, at 0 K with no vibrations. rev-vdW-DF2 relaxed the structures, and r²SCAN+rVV10, optB88-vdW and BEEF-vdW are single points on those. The three vdW-DFs use VASP's recommended PAW datasets at 500 eV, and r²SCAN+rVV10 harder ones at 600 eV. The single points have real-space projectors, a dipole correction and on a metal a finer mesh of k-points than the relaxations. Smearing is Gaussian, of 0.15 eV on a metal and otherwise 0.03, and energies are extrapolated to none. At each density, rigid molecules with extended chains were packed from random starts, the learned potential PET-MAD-S with D3 relaxed and varied the best of those, and DFT relaxed the lowest few. The free molecule is the lowest of up to four conformers, with its chain extended. A second search on the potential began from the lowest arrangements of the heads and their protons that it had found with ethyl tails.", "known_errors": "This kind of calculation missed our marks against measured monolayers, each of which was compared at its measured density, or else at the one with the lowest energy per molecule. For 33 layers the change of work function was off by 0.5 to 0.6 eV (69 to 87%, by the functional), mostly too negative, which is about as poor as guessing one value. Only 8 of those were measured from a clean face, and there rev-vdW-DF2 was off by 0.4 eV (56%). The tilts of 22 were off by 23° (109%), mostly too large. The thicknesses of 13 were off by 18%, and the densities of 18 by 19%, both mostly too small. The energies are unchecked. A second, harder search of 55 random layers found a packing over 0.1 eV lower for 3 of them, by up to 0.3 eV (16%). It moved their changes of work function, which depend strongly on the packing, by about 0.14 eV (12%) on average, and by up to 1.6 eV. Finer k-points moved 16 layers' energies by at most 0.02 eV (0.3% on average). The layer is a perfect crystal with at most three molecules in its cell, on a flat face. So small a cell can space the heads unevenly, which overstates a layer's crowding. A real layer has disordered chains, domains and pinholes, and may rebuild the face, as thiolates do on Cu, Ag and Au by binding adatoms. The search started from the stated form of the head, with acidic protons free to move, so another form may be lower. No barrier to forming the layer, or to its falling apart, was calculated. The energies leave out the entropy that a gas loses on binding, and any solvent, so they don't by themselves say which density forms. ", "face": {"name": "bare tetragonal SrTiO₃(001), SrO-ended", "made": "The slab was cut from the bulk crystal, with 5 planes, of which the lowest 2 are held. Its back is bare and relaxed. It keeps the lattice constants of r²SCAN+rVV10, and was relaxed again in each layer's own cell.", "caveat": "This slab is the plain cut of the crystal's low-temperature form, and leaves out any reconstruction of the real face.", "known_error": "This slab is thin: with four more planes, one layer's change of work function grew by 0.29 eV (12%), and the energy moved by at most 0.05 eV (4%). "}, "molecule": {"formula": "C₁₈H₃₈S", "smiles": "SCCCCCCCCCCCCCCCCCC", "R": "octadecyl"}, "equation": "R–SH → RS* + H*", "notation": "* marks what is on the face, and a negative energy is downhill from the clean face and the gas. The H* is on one of the face's anions. A tilt is from the face's normal, and the thickness runs from the clean face's highest atom to each molecule's highest, both other than H, and is averaged over the cell's molecules. The change of work function is that of the vacuum level over the face, against that under the slab. It leaves out band bending.", "layers": [{"molecules_per_nm²": 4.95, "area_per_molecule_Å²": 20.2, "molecules_in_the_cell": 3, "k_points": "3×2", "energy_of_the_equation_per_molecule_eV": {"rev-vdW-DF2": -2.59, "r²SCAN+rVV10": -2.73, "optB88-vdW": -3.28, "BEEF-vdW": -2.13}, "energy_per_area_in_rev-vdW-DF2_eV_per_nm²": -12.8, "change_of_work_function_eV": {"rev-vdW-DF2": 1.89, "r²SCAN+rVV10": 2.05, "optB88-vdW": 1.93, "BEEF-vdW": 2.01}, "tilt_of_each_tail_degrees": [30, 30, 30], "thickness_Å": 22.5, "gauche_bonds_within_the_cell's_tails": 0, "each_molecule's_bonds_to_the_face_Å": ["S–Sr 2.98, S–Sr 3.06", "S–Sr 3.00, S–Sr 3.07", "S–Sr 3.25, S–Sr 3.48"], "packings_relaxed_with_the_potential": 479, "DFT's_other_packings_above_it_eV_per_molecule": [0.0, 0.09], "notes_on_the_results": {"doubts": ["Protons moved as it relaxed. In each cell the molecules have given 2 to the face, where by the equation they give 3. The values are of the relaxed structure."]}}, {"molecules_per_nm²": 3.3, "area_per_molecule_Å²": 30.3, "molecules_in_the_cell": 1, "k_points": "3×3", "energy_of_the_equation_per_molecule_eV": {"rev-vdW-DF2": -2.76, "r²SCAN+rVV10": -2.92, "optB88-vdW": -3.42, "BEEF-vdW": -2.37}, "energy_per_area_in_rev-vdW-DF2_eV_per_nm²": -9.1, "change_of_work_function_eV": {"rev-vdW-DF2": 2.4, "r²SCAN+rVV10": 2.59, "optB88-vdW": 2.44, "BEEF-vdW": 2.53}, "tilt_of_each_tail_degrees": [54], "thickness_Å": 15.8, "gauche_bonds_within_the_cell's_tails": 0, "each_molecule's_bonds_to_the_face_Å": ["S–Sr 2.99, S–Sr 3.02"], "packings_relaxed_with_the_potential": 184, "DFT's_other_packings_above_it_eV_per_molecule": [0.03, 0.07]}], "between_the_densities": {"molecules_per_nm²_with_the_lowest_energy_per_molecule": {"rev-vdW-DF2": 3.3, "r²SCAN+rVV10": 3.3, "optB88-vdW": 3.3, "BEEF-vdW": 3.3}, "one_density_is_within_0.05_eV_of_the_lowest_in_every_method": true, "energy_of_each_added_molecule_eV": {"from 3.30 to 4.95 per nm²": {"rev-vdW-DF2": -2.2, "r²SCAN+rVV10": -2.3, "optB88-vdW": -3.0, "BEEF-vdW": -1.6}}, "note": "An added molecule's energy is a small difference between two layers, which magnifies their errors several times."}, "structure_of_one_layer": {"molecules_per_nm²": 4.95, "cell_Å": [[5.502, 0.0, 0.0], [0.0, 11.005, 0.0], [0.0, 0.0, 54.0]], "atoms_Å": ["Sr 2.75 0.00 1.19 held", "Sr 5.50 2.75 1.19 held", "O 5.50 0.00 1.00 held", "O 2.75 2.75 1.00 held", "Ti 2.75 2.75 2.92 held", "Ti 5.50 0.00 2.92 held", "O 1.31 1.44 2.95 held", "O 4.19 4.06 2.96 held", "O 4.06 1.31 2.96 held", "O 1.44 4.19 2.95 held", "Sr 5.50 2.81 4.96", "Sr 2.75 -0.07 4.97", "O 2.79 2.78 4.97", "O -0.04 -0.01 4.96", "Ti 5.49 -0.00 6.85", "Ti 2.75 2.77 6.85", "O 3.98 4.22 7.09", "O 1.47 1.28 6.88", "O 1.26 4.00 6.91", "O 4.22 1.48 6.96", "Sr 2.68 -0.02 8.81", "Sr 5.53 2.78 8.81", "O 5.68 0.21 9.00", "O 2.55 2.55 8.99", "Sr 2.75 5.50 1.19 held", "Sr 5.50 8.26 1.19 held", "O 5.50 5.50 1.00 held", "O 2.75 8.25 1.00 held", "Ti 2.75 8.26 2.92 held", "Ti 5.50 5.50 2.92 held", "O 1.31 6.94 2.95 held", "O 4.19 9.57 2.96 held", "O 4.06 6.82 2.96 held", "O 1.44 9.69 2.95 held", "Sr 5.51 8.19 4.98", "Sr 2.77 5.55 4.98", "O 2.78 8.32 4.93", "O -0.05 5.45 4.92", "Ti 5.52 5.52 7.01", "Ti 2.74 8.22 7.01", "O 4.04 9.76 7.05", "O 1.49 6.77 6.79", "O 1.26 9.55 6.95", "O 4.24 7.00 6.92", "Sr 2.74 5.60 8.99", "Sr 5.49 8.19 8.92", "O 5.64 5.62 8.85", "O 2.63 8.15 8.86", "S 4.20 4.02 11.17", "C 3.04 3.00 12.17", "C 3.50 2.85 13.62", "C 2.59 1.90 14.39", "C 3.05 1.64 15.82", "C 2.14 0.67 16.57", "C 2.54 0.45 18.02", "C 1.63 -0.53 18.75", "C 1.99 -0.72 20.22", "C 1.09 -1.71 20.95", "C 1.45 -1.88 22.43", "C 0.56 -2.88 23.16", "C 0.91 -3.04 24.63", "C 0.01 -4.04 25.36", "C 0.36 -4.21 26.84", "C -0.56 -5.19 27.56", "C -0.22 -5.39 29.04", "C -1.15 -6.37 29.75", "C -0.81 -6.59 31.22", "H 2.03 3.46 12.14", "H 2.94 2.00 11.72", "H 3.52 3.84 14.11", "H 4.54 2.48 13.63", "H 2.53 0.94 13.85", "H 1.55 2.30 14.40", "H 3.10 2.60 16.37", "H 4.08 1.24 15.81", "H 1.10 1.05 16.53", "H 2.13 -0.30 16.04", "H 3.59 0.09 18.07", "H 2.54 1.43 18.56", "H 1.65 -1.51 18.24", "H 0.58 -0.17 18.68", "H 3.05 -1.05 20.30", "H 1.95 0.26 20.74", "H 1.14 -2.69 20.44", "H 0.04 -1.38 20.86", "H 2.51 -2.20 22.51", "H 1.39 -0.90 22.93", "H -0.50 -2.56 23.06", "H 0.62 -3.87 22.65", "H 1.97 -3.37 24.72", "H 0.85 -2.06 25.14", "H 0.07 -5.02 24.85", "H -1.04 -3.71 25.27", "H 0.32 -3.23 27.34", "H 1.41 -4.56 26.93", "H -1.61 -4.84 27.48", "H -0.53 -6.17 27.05", "H 0.83 -5.75 29.13", "H -0.24 -4.41 29.56", "H -1.13 -7.34 29.21", "H -2.19 -6.00 29.66", "H -1.49 -7.31 31.69", "H -0.88 -5.64 31.79", "H 0.22 -6.97 31.33", "S -1.43 9.74 11.16", "C -0.45 10.78 12.33", "C 0.08 10.03 13.54", "C -0.98 9.25 14.32", "C -0.54 8.92 15.74", "C -1.52 8.01 16.49", "C -1.13 7.79 17.96", "C -2.06 6.83 18.70", "C -1.69 6.65 20.17", "C -2.59 5.65 20.90", "C -2.23 5.48 22.38", "C -3.13 4.48 23.11", "C -2.77 4.31 24.59", "C -3.67 3.32 25.32", "C -3.31 3.15 26.80", "C -4.22 2.16 27.53", "C -3.87 1.96 29.00", "C -4.78 0.97 29.71", "C -4.42 0.73 31.17", "H 0.39 11.25 11.79", "H -1.11 11.59 12.66", "H 0.54 10.78 14.22", "H 0.90 9.35 13.24", "H -1.22 8.32 13.76", "H -1.92 9.83 14.35", "H -0.42 9.86 16.31", "H 0.46 8.44 15.73", "H -2.54 8.44 16.44", "H -1.58 7.03 15.98", "H -0.09 7.41 18.01", "H -1.12 8.77 18.48", "H -2.05 5.85 18.19", "H -3.11 7.19 18.62", "H -0.64 6.31 20.24", "H -1.74 7.63 20.68", "H -2.54 4.67 20.39", "H -3.65 5.98 20.82", "H -1.17 5.16 22.46", "H -2.29 6.46 22.88", "H -4.18 4.80 23.02", "H -3.07 3.50 22.60", "H -1.71 3.99 24.67", "H -2.82 5.30 25.09", "H -3.62 2.34 24.82", "H -4.73 3.65 25.23", "H -3.36 4.14 27.30", "H -2.26 2.81 26.88", "H -5.27 2.51 27.45", "H -4.19 1.18 27.01", "H -2.82 1.61 29.08", "H -3.90 2.94 29.53", "H -4.76 0.01 29.16", "H -5.83 1.33 29.64", "H -5.08 -0.01 31.64", "H -4.49 1.67 31.75", "H -3.38 0.37 31.26", "S 1.59 6.91 11.74", "C 1.97 6.46 13.48", "C 0.88 5.61 14.15", "C 1.25 5.33 15.62", "C 0.27 4.41 16.36", "C 0.67 4.19 17.83", "C -0.25 3.22 18.58", "C 0.14 3.03 20.05", "C -0.76 2.03 20.80", "C -0.39 1.86 22.27", "C -1.28 0.85 23.01", "C -0.93 0.69 24.49", "C -1.82 -0.32 25.23", "C -1.45 -0.48 26.70", "C -2.34 -1.47 27.45", "C -1.95 -1.65 28.92", "C -2.86 -2.60 29.70", "C -2.45 -2.79 31.16", "C -3.40 -3.69 31.94", "H 2.93 5.92 13.47", "H 2.10 7.40 14.03", "H 0.74 4.66 13.60", "H -0.09 6.14 14.09", "H 1.32 6.29 16.16", "H 2.26 4.88 15.66", "H 0.22 3.43 15.84", "H -0.75 4.83 16.31", "H 1.71 3.81 17.87", "H 0.68 5.16 18.35", "H -1.29 3.57 18.52", "H -0.23 2.23 18.07", "H 0.10 4.01 20.57", "H 1.19 2.69 20.12", "H -1.81 2.36 20.72", "H -0.71 1.05 20.29", "H -0.45 2.84 22.78", "H 0.66 1.53 22.35", "H -2.34 1.17 22.92", "H -1.23 -0.13 22.50", "H 0.13 0.37 24.58", "H -0.99 1.67 24.99", "H -2.88 0.00 25.15", "H -1.76 -1.30 24.72", "H -1.49 0.50 27.21", "H -0.39 -0.81 26.78", "H -2.31 -2.46 26.95", "H -3.39 -1.14 27.39", "H -0.91 -2.01 28.98", "H -1.95 -0.66 29.42", "H -3.90 -2.22 29.66", "H -2.88 -3.59 29.19", "H -2.39 -1.80 31.65", "H -1.42 -3.21 31.19", "H -3.08 -3.82 32.98", "H -3.46 -4.69 31.48", "H -4.42 -3.27 31.95", "H 3.05 3.02 9.73", "H 8.05 7.89 11.64", "H 5.18 -0.25 9.75"]}, "run_times": ["rev-vdW-DF2 relaxation of a molecule in VASP, with the learned potential PET-MAD-S choosing the steps, 2 runs (57 atoms): 484 to 577 s each on 32 vCPUs (AMD EPYC).", "single points of a molecule in VASP, in rev-vdW-DF2, optB88-vdW, BEEF-vdW (57 atoms): 556 s on 32 vCPUs (AMD EPYC).", "single points of a molecule in VASP, in r²SCAN+rVV10 (57 atoms): 564 s on 32 vCPUs (AMD EPYC).", "search over packings with the learned potential PET-MAD-S and D3, 6 runs (75 to 219 atoms): 544 to 2,280 s each on 32 vCPUs (AMD EPYC, Intel Xeon).", "rev-vdW-DF2 relaxation in VASP, with the learned potential PET-MAD-S choosing the steps, 6 runs (81 to 219 atoms): 419 to 1,787 s each on 32 vCPUs (AMD EPYC, Intel Xeon).", "rev-vdW-DF2 relaxation in VASP, with the learned potential PET-MAD-S choosing the steps, 4 runs (24 to 48 atoms): 428 to 1,083 s each on 16 vCPUs (AMD EPYC, Intel Xeon).", "single points in VASP, in rev-vdW-DF2, optB88-vdW, BEEF-vdW, 2 runs (81 to 219 atoms): 409 to 1,907 s each on 32 vCPUs (AMD EPYC).", "single points in VASP, in r²SCAN+rVV10, 4 runs (24 to 219 atoms): 521 to 1,535 s each on 32 vCPUs (AMD EPYC, Intel Xeon).", "single points in VASP, in rev-vdW-DF2, with spin, 2 runs (81 to 219 atoms): 263 to 1,513 s each on 32 vCPUs (AMD EPYC).", "single points in VASP, in rev-vdW-DF2, optB88-vdW, BEEF-vdW, 2 runs (24 to 48 atoms): 614 to 2,012 s each on 16 vCPUs (AMD EPYC, Intel Xeon).", "search over packings with the learned potential PET-MAD-S and D3, 6 runs (33 to 81 atoms): 131 to 848 s each on 16 vCPUs (AMD EPYC, Intel Xeon)."]}